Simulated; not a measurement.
{"material": "P4₂/mnm TaO₂(100) on P-3m1 ZrS₂(0001)", "family": "metals on semiconductors and insulators", "design": {"substrate": "ZrS2", "film": "TaO2", "fit": 1}, "method": "One abrupt interface between two stoichiometric slabs in vacuum, at 0 K, with the film strained to the substrate. Indices are on the axes of each space group's standard setting. Each crystal was relaxed beforehand in r²SCAN+rVV10 in VASP. The learned potential PET-MAD ranked its faces and endings, and with D3 chose the arrangement, and but for magnetic metals and some other magnets set the film's thinning and inner displacements and each slab's far face, which DFT holds as they are. r²SCAN+rVV10 in our DFT code (PAW, 480 eV, dipole correction) relaxed up to 6 Å on each side of the interface, and the same atoms of each slab alone, for up to three pairs of endings. The values are those of the pair with the highest work of separation less the cost of its two cuts, which is the potential's less what the bare slabs gain in DFT. Band edges are those of the unstrained bulk crystals in HSE06, plus any spin–orbit shift from r²SCAN in VASP, lined up by the atoms' potentials in each slab's middle, and followed to the interface along any field there.", "check_against_measurements": {"summary": "The barriers were compared with published measurements on 249 pairs, whatever face was measured and with a pair's two barriers related by its measured gap, and were 0.45 eV off for electrons and 0.53 for holes (root mean square), with the largest misses on wide gaps. Their differences between two substrates under one metal beat predicting none, though for electrons only narrowly without the gaps of over 5 eV, but those between two metals on one substrate didn't: they were 0.44 eV off against 0.38, though 70% of those measured at 0.2 eV or more had the right sign. The works were compared with those of 62 pairs, mostly from liquid drops on ceramics or glass and then raised by 28% (the median by which the solid metals' calculated surface energies exceed their liquids' measured surface tensions), and were 0.76 J/m² too high on average, most of all on nitrides, SiC and diamond, and their differences were worse than predicting none (1.04 against 0.54 J/m²). The dipole is unchecked. Where two metals' barriers were calculated to differ by 0.65 eV or more, the measured difference was typically a third of that, so a ranking of metals is the calculation's, and may not hold in real contacts. The 25 electron barriers that were calculated at 0.6 eV or less, with 1.5 eV or more for holes, were 0.5 eV too low on average. About a fifth of the library was added after this comparison: most of its magnets, ordered alloys and semimetals, every crystal of over 24 atoms, and those with Pr, Nd or a noble gas. Eleven electron barriers with those metals, seven of them Cr's, were then 0.77 eV off, or 0.43 without Cr on BN, which was 2.2 eV too low. Three more were stopped unfinished.", "properties": {"electron barrier": {"bar": "missed, with an error in a change of substrate of 0.63 eV, against a bar of 0.40 and 1.31 for predicting no change", "least_change_taken_as_resolved": "0.65 eV"}, "hole barrier": {"bar": "missed, with an error in a change of substrate of 0.80 eV, against a bar of 0.40 and 1.71 for predicting no change", "least_change_taken_as_resolved": "0.8 eV"}}, "failed": {"a barrier's change between two metals on one substrate": "an error of 0.44 eV, against a bar of 0.40 and 0.38 for predicting no change", "work of separation": "an error in a change of 1.04 J/m², against a bar of 0.45 and 0.54 for predicting no change"}}, "known_limit": "Against measurements of liquid metals on crystals with a gap, this method's works of separation did worse than predicting no change. They are those of ideal, clean faces, and can be many times the measured ones, above all on diamond, SiC and nitrides.", "warnings": ["Nothing tests how far the two crystals would react in time, or whether this interface could be grown. Other faces, endings or oxygen contents can give very different values."], "caution": "Some of these results are doubtful; see the notes after them.", "substrate": {"formula": "ZrS2", "space_group": "P-3m1", "lattice_lengths_A": [3.678, 3.678, 5.856], "face": "(0001)", "cells_in_the_ending": 1, "outer_planes_before_relaxing": "S, Zr at 1.4 Å, S at 2.9 Å", "on_the_relaxed_bare_face": "each element's outermost atom lies at a depth of 0.0 Å for S and 1.4 Å for Zr", "hse06_gap_eV": 1.67, "r2scan_rvv10_gap_without_spin_orbit_coupling_eV": 1.17, "spin_orbit_coupling_included": true, "bare_ionisation_energy_eV": 6.84, "bare_electron_affinity_eV": 5.17}, "film": {"formula": "TaO2", "space_group": "P4_2/mnm", "lattice_lengths_A": [4.948, 4.948, 2.853], "face": "(100)", "cells_in_the_ending": 1, "outer_planes_before_relaxing": "O, Ta at 1.1 Å, O at 2.1 Å, O at 2.5 Å", "on_the_relaxed_bare_face": "each element's outermost atom lies at a depth of 0.0 Å for O and 1.3 Å for Ta", "note": "The lattice lengths are the unstrained crystal's, and the bare levels the strained film's.", "bare_work_function_eV": 4.7}, "fit": "6 cells of TaO₂(100) on 7 of ZrS₂(0001), with [01-3] along [5-4-10], in 82.0 Å² and 174 atoms; the film is strained by −1.6% and −1.7% in the plane and +2.0% along its normal", "values": {"electron_barrier_eV": 0.24, "hole_barrier_eV": 1.43, "work_of_separation_J_per_m2": 0.24, "shortest_distance_across_A": 2.9, "interface_dipole_eV": -0.71}, "standard_errors": {"electron_barrier_eV": 0.2, "hole_barrier_eV": 0.2, "interface_dipole_eV": 0.2}, "definitions": {"electron_barrier_eV": "The substrate's conduction edge less the Fermi level.", "hole_barrier_eV": "The Fermi level less the substrate's valence edge.", "work_of_separation_J_per_m2": "The energy to part the interface into two relaxed slabs, with the film still strained.", "shortest_distance_across_A": "The shortest distance between an atom of the substrate and one of the film.", "interface_dipole_eV": "How far joining raises the film's levels against the substrate's, from where a common vacuum level puts them.", "standard_errors": "Rough allowances for tied endings, a field in a slab, charge in r²SCAN's bands or a semimetal's gap on the k-mesh. They aren't statistical, and leave out the method's own error."}, "search": ["the learned potential PET-MAD, with D3's dispersion, relaxed 32 placings, and has a work of separation of 0.27 J/m² for this one", "ZrS₂ ends, before relaxing and in one cell of its face, in S, Zr at 1.4 Å, S at 2.9 Å", "TaO₂ ends, before relaxing and in one cell of its face, in O, Ta at 1.1 Å, O at 2.1 Å, O at 2.5 Å"], "other_endings": [], "bonding": "shortest distance across 2.90 Å (O–S, the film's atom first); contacts within 1.17 times their covalent radii and 0.7 Å of both atoms' shortest: none", "structure": {"cell_A": [[-1.839, 9.555, 0.0], [-7.356, -6.37, 0.0], [0.0, 0.0, 50.4]], "symbols": "S Zr S S Zr S S Zr S S Zr S S Zr S S Zr S S Zr S S Zr S S Zr S S Zr S S Zr S S Zr S S Zr S S Zr S S Zr S S Zr S S Zr S S Zr S S Zr S S Zr S S Zr S S Zr S S Zr S S Zr S S Zr S S Zr S S Zr S S Zr S O Ta O O Ta O O Ta O O Ta O O Ta O O Ta O O Ta O O Ta O O Ta O O Ta O O Ta O O Ta O O Ta O O Ta O O Ta O O Ta O O Ta O O Ta O O Ta O O Ta O O Ta O O Ta O O Ta O O Ta O O Ta O O Ta O O Ta O O Ta O O Ta O O Ta O", "substrate_atoms": 84, "positions_from_the_learned_potential_A": [[-3.68, -2.13, 7.55], [-5.52, -3.2, 8.99], [-5.52, -1.07, 10.43], [-3.68, -2.12, 13.35], [-5.52, -3.19, 14.79], [-5.52, -1.06, 16.23], [-3.68, -2.12, 19.21], [-5.52, -3.19, 20.65], [-5.52, -1.06, 22.09], [-3.71, -2.13, 25.0], [-5.51, -3.19, 26.52], [-5.48, -1.03, 27.94], [-5.52, 1.05, 7.55], [-7.36, -0.01, 8.99], [-7.36, 2.12, 10.43], [-5.52, 1.06, 13.35], [-7.36, -0.0, 14.79], [-7.36, 2.12, 16.23], [-5.52, 1.06, 19.21], [-7.36, -0.0, 20.65], [-7.36, 2.12, 22.09], [-5.54, 1.08, 25.03], [-7.34, -0.0, 26.52], [-7.35, 2.13, 27.94], [-1.84, 1.05, 7.55], [-3.68, -0.01, 8.99], [-3.68, 2.12, 10.43], [-1.84, 1.06, 13.35], [-3.68, -0.0, 14.79], [-3.68, 2.12, 16.23], [-1.84, 1.06, 19.21], [-3.68, -0.0, 20.65], [-3.68, 2.12, 22.09], [-1.8, 1.08, 25.01], [-3.67, 0.01, 26.4], [-3.65, 2.12, 27.85], [-3.68, 4.24, 7.55], [-5.52, 3.17, 8.99], [-5.52, 5.3, 10.43], [-3.68, 4.25, 13.35], [-5.52, 3.19, 14.79], [-5.52, 5.31, 16.23], [-3.68, 4.25, 19.21], [-5.52, 3.19, 20.65], [-5.52, 5.31, 22.09], [-3.67, 4.23, 25.0], [-5.51, 3.19, 26.47], [-5.47, 5.33, 27.88], [-7.36, 4.24, 7.55], [-1.84, 9.54, 8.99], [-7.36, -4.25, 10.43], [-7.36, 4.25, 13.35], [0.0, 0.0, 14.79], [-7.36, -4.25, 16.23], [-7.36, 4.25, 19.21], [0.0, 0.0, 20.65], [-7.36, -4.25, 22.09], [-7.35, 4.27, 25.05], [-9.18, 3.18, 26.46], [-7.37, -4.25, 27.94], [-7.36, -2.13, 7.55], [-1.84, 3.17, 8.99], [-1.84, 5.3, 10.43], [-7.36, -2.12, 13.35], [-1.84, 3.19, 14.79], [-1.84, 5.31, 16.23], [-7.36, -2.12, 19.21], [-1.84, 3.19, 20.65], [-1.84, 5.31, 22.09], [-7.32, -2.11, 25.06], [-1.83, 3.19, 26.44], [-1.87, 5.31, 27.89], [-1.84, 7.42, 7.55], [-3.68, 6.36, 8.99], [-1.84, -1.07, 10.43], [-1.84, 7.43, 13.35], [-3.68, 6.37, 14.79], [-1.84, -1.06, 16.23], [-1.84, 7.43, 19.21], [-3.68, 6.37, 20.65], [-1.84, -1.06, 22.09], [-1.79, 7.44, 25.02], [-3.67, 6.39, 26.39], [-1.85, -1.06, 27.82], [-3.36, 7.12, 42.85], [-2.1, -1.09, 41.59], [-5.71, 5.08, 40.92], [-3.07, -1.92, 40.18], [-4.9, 5.79, 39.18], [-4.87, -3.48, 38.22], [-3.93, 6.63, 37.71], [-2.16, -1.12, 36.67], [-5.89, 4.94, 35.69], [-3.08, -1.98, 35.18], [-4.99, 5.79, 34.15], [-4.99, -3.57, 33.18], [-4.19, 6.33, 32.38], [-2.21, -1.26, 31.88], [-6.57, 4.28, 30.48], [-7.04, 3.93, 42.85], [-5.78, -4.27, 41.59], [-2.03, 8.27, 40.92], [-6.75, -5.1, 40.18], [-8.58, 2.6, 39.18], [-1.2, -0.3, 38.22], [-7.6, 3.44, 37.71], [-5.83, -4.31, 36.67], [-2.2, 8.12, 35.69], [-6.83, -5.15, 35.08], [-8.58, 2.51, 34.16], [-1.29, -0.32, 33.26], [-7.96, 3.22, 32.38], [-5.89, -4.46, 31.73], [-2.89, 7.59, 30.49], [-1.52, 4.99, 42.85], [-2.1, 6.35, 41.59], [-3.87, 2.96, 40.92], [-3.07, 5.51, 40.18], [-3.06, 3.66, 39.18], [-4.87, 3.95, 38.22], [-2.09, 4.5, 37.71], [-2.16, 6.31, 36.67], [-4.03, 2.81, 35.66], [-3.14, 5.45, 35.08], [-3.03, 3.58, 34.14], [-4.93, 3.87, 33.24], [-2.23, 4.34, 32.38], [-2.29, 6.29, 31.73], [-4.57, 2.43, 30.68], [-5.2, 1.81, 42.85], [-5.78, 3.16, 41.59], [-7.54, -0.23, 40.92], [-6.75, 2.33, 40.18], [-6.74, 0.48, 39.18], [-8.55, 0.76, 38.22], [-5.77, 1.32, 37.71], [-5.83, 3.12, 36.67], [-7.71, -0.35, 35.7], [-6.81, 2.33, 35.18], [-6.84, 0.56, 34.18], [-8.66, 0.67, 33.2], [-5.93, 1.09, 32.43], [-5.99, 3.06, 31.87], [-8.04, -0.69, 30.79], [-7.04, -3.5, 42.85], [-7.62, -2.15, 41.59], [-2.03, 0.83, 40.92], [-1.23, 3.39, 40.18], [-1.22, 1.54, 39.18], [-3.03, 1.83, 38.22], [-7.6, -3.99, 37.71], [-7.67, -2.19, 36.67], [-2.21, 0.7, 35.67], [-1.25, 3.39, 35.14], [-1.31, 1.59, 34.15], [-3.13, 1.75, 33.15], [-0.44, 2.26, 32.4], [-7.61, -2.14, 31.88], [-2.69, 0.2, 30.64], [-3.36, -0.32, 42.85], [-3.94, 1.04, 41.59], [-5.71, -2.35, 40.92], [-4.91, 0.21, 40.18], [-4.9, -1.64, 39.18], [-6.71, -1.36, 38.22], [-3.93, -0.8, 37.71], [-3.99, 1.0, 36.67], [-5.86, -2.49, 35.7], [-4.98, 0.14, 35.07], [-4.83, -1.76, 34.18], [-6.72, -1.37, 33.35], [-4.16, -0.95, 32.44], [-4.03, 0.96, 31.71], [-6.27, -2.8, 30.76]], "relaxed_positions_A": [[-3.68, -2.13, 7.55], [-5.52, -3.2, 8.99], [-5.52, -1.07, 10.43], [-3.68, -2.12, 13.35], [-5.52, -3.19, 14.79], [-5.52, -1.06, 16.23], [-3.68, -2.12, 19.21], [-5.52, -3.19, 20.65], [-5.52, -1.06, 22.09], [-3.71, -2.11, 25.02], [-5.5, -3.17, 26.54], [-5.48, -1.02, 27.96], [-5.52, 1.05, 7.55], [-7.36, -0.01, 8.99], [-7.36, 2.12, 10.43], [-5.52, 1.06, 13.35], [-7.36, 0.0, 14.79], [-7.36, 2.12, 16.23], [-5.52, 1.06, 19.21], [-7.36, 0.0, 20.65], [-7.36, 2.12, 22.09], [-5.54, 1.09, 25.04], [-7.34, 0.02, 26.53], [-7.35, 2.14, 27.96], [-1.84, 1.05, 7.55], [-3.68, -0.01, 8.99], [-3.68, 2.12, 10.43], [-1.84, 1.06, 13.35], [-3.68, 0.0, 14.79], [-3.68, 2.12, 16.23], [-1.84, 1.06, 19.21], [-3.68, 0.0, 20.65], [-3.68, 2.12, 22.09], [-1.8, 1.1, 25.02], [-3.66, 0.03, 26.42], [-3.65, 2.13, 27.89], [-3.68, 4.24, 7.55], [-5.52, 3.17, 8.99], [-5.52, 5.3, 10.43], [-3.68, 4.25, 13.35], [-5.52, 3.19, 14.79], [-5.52, 5.31, 16.23], [-3.68, 4.25, 19.21], [-5.52, 3.19, 20.65], [-5.52, 5.31, 22.09], [-3.67, 4.25, 25.02], [-5.51, 3.21, 26.5], [-5.47, 5.34, 27.93], [-7.36, 4.24, 7.55], [-1.84, 9.54, 8.99], [-7.36, -4.25, 10.43], [-7.36, 4.25, 13.35], [0.0, 0.0, 14.79], [-7.36, -4.25, 16.23], [-7.36, 4.25, 19.21], [0.0, 0.0, 20.65], [-7.36, -4.25, 22.09], [-7.34, 4.29, 25.07], [-9.19, 3.2, 26.48], [-7.36, -4.24, 27.97], [-7.36, -2.13, 7.55], [-1.84, 3.17, 8.99], [-1.84, 5.3, 10.43], [-7.36, -2.12, 13.35], [-1.84, 3.19, 14.79], [-1.84, 5.31, 16.23], [-7.36, -2.12, 19.21], [-1.84, 3.19, 20.65], [-1.84, 5.31, 22.09], [-7.32, -2.1, 25.08], [-1.83, 3.21, 26.46], [-1.86, 5.32, 27.92], [-1.84, 7.42, 7.55], [-3.68, 6.36, 8.99], [-1.84, -1.07, 10.43], [-1.84, 7.43, 13.35], [-3.68, 6.37, 14.79], [-1.84, -1.06, 16.23], [-1.84, 7.43, 19.21], [-3.68, 6.37, 20.65], [-1.84, -1.06, 22.09], [-1.79, 7.45, 25.04], [-3.67, 6.4, 26.42], [-1.85, -1.04, 27.85], [-3.38, 7.08, 42.89], [-2.13, -1.12, 41.63], [-5.73, 5.05, 40.97], [-3.1, -1.95, 40.23], [-4.93, 5.76, 39.23], [-4.9, -3.51, 38.27], [-3.95, 6.6, 37.75], [-2.18, -1.16, 36.72], [-5.89, 4.88, 35.74], [-3.09, -1.96, 35.2], [-5.03, 5.79, 34.24], [-4.96, -3.59, 33.17], [-4.14, 6.29, 32.51], [-2.22, -1.29, 31.97], [-6.64, 4.15, 30.47], [-7.06, 3.9, 42.89], [-5.8, -4.3, 41.63], [-2.05, 8.24, 40.97], [-6.77, -5.13, 40.23], [-8.6, 2.57, 39.23], [-1.22, -0.33, 38.27], [-7.63, 3.41, 37.75], [-5.86, -4.34, 36.72], [-2.25, 8.12, 35.75], [-6.83, -5.17, 35.13], [-8.58, 2.47, 34.25], [-1.28, -0.33, 33.27], [-7.97, 3.28, 32.53], [-5.88, -4.5, 31.73], [-3.01, 7.52, 30.49], [-1.55, 4.96, 42.89], [-2.13, 6.32, 41.63], [-3.89, 2.93, 40.97], [-3.1, 5.48, 40.23], [-3.09, 3.63, 39.23], [-4.9, 3.92, 38.27], [-2.11, 4.47, 37.75], [-2.18, 6.28, 36.72], [-4.04, 2.77, 35.71], [-3.14, 5.44, 35.13], [-3.04, 3.56, 34.2], [-4.93, 3.87, 33.27], [-2.19, 4.34, 32.44], [-2.32, 6.29, 31.75], [-4.57, 2.46, 30.74], [-5.22, 1.78, 42.89], [-5.8, 3.13, 41.63], [-7.57, -0.26, 40.97], [-6.77, 2.3, 40.23], [-6.76, 0.45, 39.23], [-8.58, 0.73, 38.27], [-5.79, 1.29, 37.75], [-5.86, 3.09, 36.72], [-7.72, -0.4, 35.74], [-6.78, 2.3, 35.2], [-6.85, 0.52, 34.22], [-8.67, 0.69, 33.19], [-5.91, 1.08, 32.49], [-6.01, 3.05, 31.96], [-8.03, -0.63, 30.82], [-7.06, -3.53, 42.89], [-7.64, -2.18, 41.63], [-2.05, 0.8, 40.97], [-1.26, 3.36, 40.23], [-1.25, 1.51, 39.23], [-3.06, 1.8, 38.27], [-7.63, -4.02, 37.75], [-7.7, -2.22, 36.72], [-2.24, 0.69, 35.71], [-1.24, 3.38, 35.15], [-1.32, 1.58, 34.21], [-3.1, 1.76, 33.12], [-0.41, 2.29, 32.46], [-7.6, -2.13, 31.83], [-2.64, 0.2, 30.7], [-3.38, -0.35, 42.89], [-3.97, 1.01, 41.63], [-5.73, -2.38, 40.97], [-4.93, 0.18, 40.23], [-4.93, -1.67, 39.23], [-6.74, -1.39, 38.27], [-3.95, -0.84, 37.75], [-4.02, 0.97, 36.72], [-5.9, -2.5, 35.74], [-5.0, 0.12, 35.14], [-4.87, -1.78, 34.22], [-6.75, -1.4, 33.32], [-4.18, -0.92, 32.5], [-4.02, 0.96, 31.69], [-6.2, -2.8, 30.79]], "largest_force_eV_per_A": 0.056}, "notes_on_the_results": {"warnings": ["The Fermi level has reached r²SCAN's own conduction band, whose carriers hold it back, so the barriers are less sure. The edges are read just behind the relaxed atoms."]}, "run_times": ["structure search with the learned potential PET-MAD and D3 (174 atoms): 357 s on 16 vCPUs (AMD EPYC).", "r²SCAN+rVV10 potentials and edges of a bulk crystal in our DFT code (3 atoms): 11 s on 16 vCPUs (Intel Xeon).", "HSE06 band edges of a bulk crystal in our DFT code (3 atoms): 8 s on 16 vCPUs (AMD EPYC).", "r²SCAN+rVV10 relaxation of a slab in our DFT code, 3 runs (84 to 174 atoms): 30 to 394 s each on 16 vCPUs (Intel Xeon).", "r²SCAN+rVV10 single point of a slab in our DFT code (174 atoms): 237 s on 60 vCPUs (Intel Xeon).", "r²SCAN+rVV10 single point of a slab in our DFT code, 2 runs (84 to 90 atoms): 81 to 147 s each on 16 vCPUs (Intel Xeon)."]}